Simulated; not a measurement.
{"material": "Pmn2₁ WTe₂(001) on Fm-3m NaI(110)", "family": "metals on semiconductors and insulators", "design": {"substrate": "NaI", "film": "WTe2", "fit": 1}, "method": "One abrupt interface between two stoichiometric slabs in vacuum, at 0 K, with the film strained to the substrate. Indices are on the axes of each space group's standard setting. Each crystal was relaxed beforehand in r²SCAN+rVV10 in VASP. The learned potential PET-MAD ranked its faces and endings, and with D3 chose the arrangement, and but for magnetic metals and some other magnets set the film's thinning and inner displacements and each slab's far face, which DFT holds as they are. r²SCAN+rVV10 in our DFT code (PAW, 480 eV, dipole correction) relaxed up to 6 Å on each side of the interface, and the same atoms of each slab alone, for up to three pairs of endings. The values are those of the pair with the highest work of separation less the cost of its two cuts, which is the potential's less what the bare slabs gain in DFT. Band edges are those of the unstrained bulk crystals in HSE06, plus any spin–orbit shift from r²SCAN in VASP, lined up by the atoms' potentials in each slab's middle, and followed to the interface along any field there.", "check_against_measurements": {"summary": "The barriers were compared with published measurements on 249 pairs, whatever face was measured and with a pair's two barriers related by its measured gap, and were 0.45 eV off for electrons and 0.53 for holes (root mean square), with the largest misses on wide gaps. Their differences between two substrates under one metal beat predicting none, though for electrons only narrowly without the gaps of over 5 eV, but those between two metals on one substrate didn't: they were 0.44 eV off against 0.38, though 70% of those measured at 0.2 eV or more had the right sign. The works were compared with those of 62 pairs, mostly from liquid drops on ceramics or glass and then raised by 28% (the median by which the solid metals' calculated surface energies exceed their liquids' measured surface tensions), and were 0.76 J/m² too high on average, most of all on nitrides, SiC and diamond, and their differences were worse than predicting none (1.04 against 0.54 J/m²). The dipole is unchecked. Where two metals' barriers were calculated to differ by 0.65 eV or more, the measured difference was typically a third of that, so a ranking of metals is the calculation's, and may not hold in real contacts. The 25 electron barriers that were calculated at 0.6 eV or less, with 1.5 eV or more for holes, were 0.5 eV too low on average. About a fifth of the library was added after this comparison: most of its magnets, ordered alloys and semimetals, every crystal of over 24 atoms, and those with Pr, Nd or a noble gas. Eleven electron barriers with those metals, seven of them Cr's, were then 0.77 eV off, or 0.43 without Cr on BN, which was 2.2 eV too low. Three more were stopped unfinished.", "properties": {"electron barrier": {"bar": "missed, with an error in a change of substrate of 0.63 eV, against a bar of 0.40 and 1.31 for predicting no change", "least_change_taken_as_resolved": "0.65 eV"}, "hole barrier": {"bar": "missed, with an error in a change of substrate of 0.80 eV, against a bar of 0.40 and 1.71 for predicting no change", "least_change_taken_as_resolved": "0.8 eV"}}, "failed": {"a barrier's change between two metals on one substrate": "an error of 0.44 eV, against a bar of 0.40 and 0.38 for predicting no change", "work of separation": "an error in a change of 1.04 J/m², against a bar of 0.45 and 0.54 for predicting no change"}}, "known_limit": "Against measurements of liquid metals on crystals with a gap, this method's works of separation did worse than predicting no change. They are those of ideal, clean faces, and can be many times the measured ones, above all on diamond, SiC and nitrides. Our DFT code often warns that a k-mesh, which is shifted off Γ, lacks the crystal's symmetry. For 107 bulk crystals with that warning, the HSE06 gaps were within 0.1 eV of VASP's. Its effect on the slabs is untested.", "warnings": ["Nothing tests how far the two crystals would react in time, or whether this interface could be grown. Other faces, endings or oxygen contents can give very different values."], "caution": "Some of these results are doubtful; see the notes after them.", "substrate": {"formula": "NaI", "space_group": "Fm-3m", "lattice_lengths_A": [6.381, 6.381, 6.381], "face": "(110)", "cells_in_the_ending": 1, "outer_planes_before_relaxing": "NaI, NaI at 2.3 Å", "on_the_relaxed_bare_face": "each element's outermost atom lies at a depth of 0.0 Å for I and 0.3 Å for Na", "hse06_gap_eV": 4.47, "r2scan_rvv10_gap_without_spin_orbit_coupling_eV": 4.49, "spin_orbit_coupling_included": true, "bare_ionisation_energy_eV": 6.18, "bare_electron_affinity_eV": 1.71}, "film": {"formula": "WTe2", "space_group": "Pmn2_1", "lattice_lengths_A": [3.497, 6.279, 14.387], "face": "(001)", "cells_in_the_ending": 1, "outer_planes_before_relaxing": "Te, Te at 0.6 Å, W₂ at 2.1 Å", "on_the_relaxed_bare_face": "each element's outermost atom lies at a depth of 0.0 Å for Te and 2.0 Å for W", "note": "The lattice lengths are the unstrained crystal's, and the bare levels the strained film's.", "bare_work_function_eV": 4.44}, "fit": "4 cells of WTe₂(001) on 3 of NaI(110), with [010] along [001], in 86.4 Å² and 96 atoms; the film is strained by +1.6% and −3.2% in the plane and +1.8% along its normal", "values": {"electron_barrier_eV": 2.86, "hole_barrier_eV": 1.61, "work_of_separation_J_per_m2": 0.21, "shortest_distance_across_A": 3.44, "interface_dipole_eV": -0.12}, "standard_errors": {}, "definitions": {"electron_barrier_eV": "The substrate's conduction edge less the Fermi level.", "hole_barrier_eV": "The Fermi level less the substrate's valence edge.", "work_of_separation_J_per_m2": "The energy to part the interface into two relaxed slabs, with the film still strained.", "shortest_distance_across_A": "The shortest distance between an atom of the substrate and one of the film.", "interface_dipole_eV": "How far joining raises the film's levels against the substrate's, from where a common vacuum level puts them."}, "search": ["the learned potential PET-MAD, with D3's dispersion, relaxed 32 placings, and has a work of separation of 0.27 J/m² for this one", "NaI ends, before relaxing and in one cell of its face, in NaI, NaI at 2.3 Å", "WTe₂ ends, before relaxing and in one cell of its face, in Te, Te at 0.6 Å, W₂ at 2.1 Å"], "other_endings": [], "bonding": "shortest distance across 3.44 Å (Te–Na, the film's atom first); contacts within 1.17 times their covalent radii and 0.7 Å of both atoms' shortest: Te–Na 1.2 per nm² at 3.44 Å", "structure": {"cell_A": [[0.0, 6.381, 0.0], [-13.536, 0.0, 0.0], [0.0, 0.0, 44.8]], "symbols": "Na I Na I Na I Na I Na I Na I Na I Na I Na I Na I Na I Na I Na I Na I Na I Na I Na I Na I Na I Na I Na I Na I Na I Na I Te Te W W Te Te Te Te W W Te Te Te Te W W Te Te Te Te W W Te Te Te Te W W Te Te Te Te W W Te Te Te Te W W Te Te Te Te W W Te Te", "substrate_atoms": 48, "positions_from_the_learned_potential_A": [[-6.77, 3.2, 7.52], [-6.77, 0.0, 7.26], [-9.02, 0.0, 9.46], [-9.02, 3.19, 9.59], [-6.77, 3.19, 11.81], [-6.77, 0.0, 11.81], [-9.02, 0.0, 14.06], [-9.02, 3.19, 14.06], [-6.77, 3.19, 16.32], [-6.77, 0.0, 16.32], [-9.02, 0.0, 18.53], [-9.02, 3.2, 18.56], [-6.76, 3.2, 20.84], [-6.76, 0.01, 20.8], [-9.02, 0.05, 22.87], [-9.02, 3.26, 22.97], [-2.26, 3.2, 7.52], [-2.25, 0.0, 7.26], [-4.51, 0.0, 9.46], [-4.51, 3.19, 9.59], [-2.26, 3.19, 11.81], [-2.26, 0.0, 11.81], [-4.51, 0.0, 14.06], [-4.51, 3.19, 14.06], [-2.26, 3.19, 16.32], [-2.26, 0.0, 16.32], [-4.5, 6.38, 18.54], [-4.51, 3.19, 18.55], [-2.24, 3.18, 20.84], [-2.25, 6.38, 20.82], [-4.52, 6.36, 22.92], [-4.51, 3.17, 22.97], [-11.28, 3.2, 7.52], [-11.28, 0.0, 7.26], [-13.53, 0.0, 9.46], [-0.0, 3.19, 9.59], [-11.28, 3.19, 11.81], [-11.28, 0.0, 11.81], [0.0, 0.0, 14.06], [0.0, 3.19, 14.06], [-11.28, 3.19, 16.32], [-11.28, 0.0, 16.32], [-0.0, 6.38, 18.53], [-13.53, 3.19, 18.56], [-11.28, 3.21, 20.84], [-11.28, 0.02, 20.8], [-13.51, 6.37, 22.9], [-13.53, 3.2, 22.98], [-12.51, 3.59, 37.54], [-10.82, 0.38, 36.94], [-10.82, 4.26, 35.55], [-12.52, 1.98, 35.35], [-12.52, 5.86, 33.97], [-10.82, 2.65, 33.36], [-10.82, 0.12, 30.28], [-12.51, 3.32, 29.68], [-12.5, 5.82, 28.3], [-10.82, 1.73, 28.09], [-10.83, 4.23, 26.69], [-12.52, 1.03, 26.12], [-2.36, 3.59, 37.54], [-0.67, 0.38, 36.94], [-0.67, 4.26, 35.55], [-2.36, 1.98, 35.35], [-2.37, 5.86, 33.97], [-0.67, 2.65, 33.36], [-0.67, 0.12, 30.29], [-2.37, 3.33, 29.68], [-2.37, 5.83, 28.31], [-0.67, 1.73, 28.1], [-0.68, 4.24, 26.74], [-2.36, 1.06, 26.12], [-5.74, 3.59, 37.54], [-4.05, 0.38, 36.94], [-4.05, 4.26, 35.55], [-5.75, 1.98, 35.35], [-5.75, 5.86, 33.97], [-4.05, 2.65, 33.36], [-4.06, 0.12, 30.29], [-5.76, 3.32, 29.68], [-5.75, 5.82, 28.3], [-4.05, 1.73, 28.11], [-4.05, 4.24, 26.74], [-5.74, 1.04, 26.12], [-9.12, 3.59, 37.54], [-7.44, 0.38, 36.94], [-7.43, 4.26, 35.55], [-9.13, 1.98, 35.35], [-9.14, 5.86, 33.97], [-7.44, 2.65, 33.36], [-7.45, 0.12, 30.28], [-9.14, 3.31, 29.67], [-9.14, 5.81, 28.3], [-7.44, 1.73, 28.09], [-7.43, 4.23, 26.7], [-9.13, 1.02, 26.12]], "relaxed_positions_A": [[-6.77, 3.2, 7.52], [-6.77, 0.0, 7.26], [-9.02, 0.0, 9.46], [-9.02, 3.19, 9.59], [-6.77, 3.19, 11.81], [-6.77, 0.0, 11.81], [-9.02, 0.0, 14.06], [-9.02, 3.19, 14.06], [-6.77, 3.19, 16.32], [-6.77, 0.0, 16.32], [-9.02, -0.0, 18.54], [-9.02, 3.19, 18.56], [-6.77, 3.19, 20.86], [-6.76, 0.01, 20.8], [-9.02, 0.04, 22.88], [-9.02, 3.26, 23.03], [-2.26, 3.2, 7.52], [-2.25, 0.0, 7.26], [-4.51, 0.0, 9.46], [-4.51, 3.19, 9.59], [-2.26, 3.19, 11.81], [-2.26, 0.0, 11.81], [-4.51, 0.0, 14.06], [-4.51, 3.19, 14.06], [-2.26, 3.19, 16.32], [-2.26, 0.0, 16.32], [-4.51, 6.38, 18.54], [-4.51, 3.19, 18.55], [-2.25, 3.17, 20.85], [-2.25, 6.37, 20.81], [-4.51, 6.32, 22.92], [-4.51, 3.15, 23.01], [-11.28, 3.2, 7.52], [-11.28, 0.0, 7.26], [-13.53, 0.0, 9.46], [-0.0, 3.19, 9.59], [-11.28, 3.19, 11.81], [-11.28, 0.0, 11.81], [0.0, 0.0, 14.06], [0.0, 3.19, 14.06], [-11.28, 3.19, 16.32], [-11.28, 0.0, 16.32], [-0.0, 6.38, 18.54], [-13.53, 3.19, 18.56], [-11.28, 3.2, 20.86], [-11.28, 0.01, 20.8], [-13.53, 6.34, 22.91], [-13.53, 3.18, 23.01], [-12.51, 3.79, 37.59], [-10.82, 0.58, 37.0], [-10.82, 4.46, 35.61], [-12.52, 2.18, 35.41], [-12.52, 6.05, 34.02], [-10.82, 2.85, 33.42], [-10.82, 0.08, 30.33], [-12.51, 3.32, 29.71], [-12.51, 5.82, 28.34], [-10.82, 1.71, 28.14], [-10.83, 4.21, 26.75], [-12.51, 1.04, 26.16], [-2.36, 3.79, 37.59], [-0.67, 0.58, 37.0], [-0.67, 4.46, 35.61], [-2.36, 2.18, 35.41], [-2.37, 6.05, 34.02], [-0.67, 2.85, 33.42], [-0.67, 0.09, 30.33], [-2.36, 3.33, 29.72], [-2.37, 5.83, 28.34], [-0.67, 1.72, 28.14], [-0.68, 4.23, 26.77], [-2.36, 1.07, 26.14], [-5.74, 3.79, 37.59], [-4.05, 0.58, 37.0], [-4.05, 4.46, 35.61], [-5.75, 2.18, 35.41], [-5.75, 6.05, 34.02], [-4.05, 2.85, 33.42], [-4.05, 0.1, 30.34], [-5.74, 3.32, 29.71], [-5.74, 5.82, 28.34], [-4.05, 1.72, 28.14], [-4.05, 4.23, 26.77], [-5.74, 1.05, 26.16], [-9.12, 3.79, 37.59], [-7.44, 0.58, 37.0], [-7.43, 4.46, 35.61], [-9.13, 2.18, 35.41], [-9.13, 6.05, 34.02], [-7.44, 2.85, 33.42], [-7.44, 0.08, 30.33], [-9.13, 3.32, 29.71], [-9.14, 5.8, 28.34], [-7.44, 1.71, 28.14], [-7.43, 4.22, 26.76], [-9.13, 1.03, 26.17]], "largest_force_eV_per_A": 0.07}, "notes_on_the_results": {"warnings": ["WTe₂ has few states at its Fermi level, which its faces, strain or doping can therefore move, and it's calculated without spin–orbit coupling."]}, "run_times": ["structure search with the learned potential PET-MAD and D3 (96 atoms): 126 s on 16 vCPUs (AMD EPYC).", "r²SCAN+rVV10 potentials and edges of a bulk crystal in our DFT code (2 atoms): 7 s on 16 vCPUs (Intel Xeon).", "HSE06 band edges of a bulk crystal in our DFT code (2 atoms): 5 s on 16 vCPUs (AMD EPYC).", "r²SCAN+rVV10 relaxation of a slab in our DFT code, 3 runs (48 to 96 atoms): 22 to 419 s each on 16 vCPUs (AMD EPYC, Intel Xeon).", "r²SCAN+rVV10 single point of a slab in our DFT code (96 atoms): 255 s on 60 vCPUs (AMD EPYC).", "r²SCAN+rVV10 single point of a slab in our DFT code, 2 runs (48 atoms): 72 to 129 s each on 16 vCPUs (AMD EPYC)."]}